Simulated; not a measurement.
{"formula": "La3(BO3)S3", "space_group": "P-1", "property": "orbital make-up of the electronic states", "method": {"name": "r²SCAN, with Löwdin's projections of the states", "program": "our DFT code", "known_error": "In our tests on 61 crystals, our DFT code and VASP agreed within 0.05 eV on a centre and 1 point on a share nine times in ten, but another choice of orbitals often changes a share by 10 to 60% of itself, and typically moves a centre by 0.1 eV, or by 0.3 for an early metal's d and 0.7 for a metal's p."}, "notes": ["Our DFT code projects the states on free atoms' orbitals, made orthogonal by Löwdin's method, and our own script averages over energy, so counts and shares are approximate.", "A shell's centre is the mean energy of the middle 80% of its filled states, over all its element's atoms, and its marks are the means around their 10% and 90% points. Its count includes its share of the bonds, so a formally empty shell has one too.", "What a shell has below the lowest energy that is counted, as in the 2s bands of N, O and F, is left out, so its count can be short.", "Energies are from the valence-band top, and states are counted down to −12 eV. A shell may have gaps between its marks, so its centre is a mean and needn't be a level. Weight in a distant band can pull a mark far out, and the centre too.", "The shares of the highest filled and the lowest empty state are means over any states that are degenerate with them. Those within 0.3 eV can differ, since a flatter band nearby can outweigh that state.", "The rest of the states lies in shells that aren't named, such as most elements' outer s, or in no orbital, as between the atoms. Most metals' empty p shells aren't projected on, so their neighbours' counts and shares take in part of that weight.", "The d shell of La is wide enough to take in part of the neighbours' states, so its weight in the filled states can be too high.", "The f shell of La is empty in the free atom, so its count is mixed in from other states, and its weight in the filled states depends much on the projection.", "r²SCAN puts the empty f levels of La too low, so their share of the lowest empty states can be too high.", "The remaining notes are on the crystal's structure and ground state.", "The gap in r²SCAN is typically 20 to 30% too narrow, by our tests."], "values": {"filled_shells": {"La 5d": {"electrons_per_atom": 1.5, "centre_eV": -3.1, "lower_mark_eV": -9.6, "upper_mark_eV": -1.0}, "La 4f": {"electrons_per_atom": 0.2, "centre_eV": -1.76, "lower_mark_eV": -5.6, "upper_mark_eV": -0.5}, "B 2p": {"electrons_per_atom": 1.0, "centre_eV": -5.63, "lower_mark_eV": -6.1, "upper_mark_eV": -4.8}, "O 2p": {"electrons_per_atom": 4.8, "centre_eV": -3.99, "lower_mark_eV": -6.5, "upper_mark_eV": -2.2}, "S 3p": {"electrons_per_atom": 4.7, "centre_eV": -1.45, "lower_mark_eV": -2.6, "upper_mark_eV": -0.5}}, "shares_within_0.3_eV_of_the_valence_band_top_percent": {"S 3p": 83, "La 4f": 5, "La 5d": 5, "O 2p": 3, "the rest": 4}, "shares_within_0.3_eV_of_the_conduction_band_bottom_percent": {"La 5d": 70, "La 4f": 16, "S 3p": 5, "O 2p": 2, "the rest": 6}, "shares_of_the_highest_filled_state_percent": {"S 3p": 83, "La 4f": 5, "O 2p": 5, "La 5d": 3, "the rest": 3}, "shares_of_the_lowest_empty_state_percent": {"La 5d": 74, "La 4f": 13, "S 3p": 4, "O 2p": 3, "the rest": 6}}, "structure": {"cell": {"a": 4.195, "b": 7.921, "c": 11.562, "alpha": 90.95, "beta": 91.5, "gamma": 90.68}, "sites": [["La", "2i", 0.2257, 0.2451, 0.0062], ["La", "2i", 0.2286, 0.6304, 0.6747], ["La", "2i", 0.268, 0.1387, 0.6471], ["B", "2i", 0.3913, 0.5578, 0.1508], ["O", "2i", 0.2653, 0.6209, 0.0496], ["O", "2i", 0.2832, 0.4056, 0.1918], ["O", "2i", 0.3349, 0.3671, 0.8019], ["S", "2i", 0.2323, 0.6289, 0.4161], ["S", "2i", 0.254, 0.9378, 0.8621], ["S", "2i", 0.2528, 0.1154, 0.3939]], "relaxed_in": "r²SCAN", "starting_structure": "a guess, made by putting other elements into another crystal's structure, and relaxing or resizing it with learned potentials"}, "ground_state": {"method": "r²SCAN", "program": "our DFT code", "energy_above_hull_meV_per_atom": 0, "magnetic_order": "none"}, "run_times": {"this_property": ["Our DFT code, r²SCAN single point with density of states (20 atoms, 72 k-points, 455-point k-mesh for the density of states): 72 s on 16 vCPUs (AMD EPYC)."]}}